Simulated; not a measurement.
{"formula": "ScNi4Ga8", "space_group": "I4/mmm", "property": "Bader charges", "method": {"name": "r²SCAN, with Bader's analysis of the density", "program": "our DFT code", "known_error": "In our tests on over 100 crystals, our DFT code's and VASP's mean charges of an element differed by 0.01 e in the median, and by about 0.3 e at most, in perchlorates, where our DFT code's match a calculation with all the electrons."}, "notes": ["A Bader charge is not an oxidation state: in a salt it's usually smaller, and in an alloy it also counts how the atoms share the space.", "Our own script averages the atoms' charges, and gives any maximum of the density on a bond between two like atoms of a non-metal or metalloid to those atoms.", "Electrons between the atoms, as in an electride, count as an atom's unless the density has a maximum there."], "structure": {"cell": {"a": 8.378, "c": 5.116}, "sites": [["Sc", "2a", 0, 0, 0], ["Ni", "8f", 0.25, 0.25, 0.25], ["Ga", "8i", 0.338, 0, 0], ["Ga", "8j", 0.2787, 0.5, 0]], "relaxed_in": "r²SCAN", "starting_structure": "a guess, made by putting other elements into a known structure and scaling its cell"}, "values": {"mean_charges_e": {"Sc": 1.53, "Ni": -0.44, "Ga": 0.03}, "mean_basin_volumes_Å3": {"Sc": 11.6, "Ni": 12.9, "Ga": 14.6}}, "ground_state": {"method": "r²SCAN", "program": "our DFT code", "energy_above_hull_meV_per_atom": 61, "magnetic_order": "none"}, "run_times": {"this_property": ["Our DFT code, r²SCAN single point with Bader charges (13 atoms, 500 k-points): 73 s on 4 vCPUs (Intel Xeon)."]}}